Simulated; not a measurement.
{"formula": "Co2PtSe4", "space_group": "Fd-3m", "property": "orbital make-up of the electronic states", "method": {"name": "r²SCAN, with Löwdin's projections of the states", "program": "our DFT code", "known_error": "In our tests on 61 crystals, our DFT code and VASP agreed within 0.05 eV on a centre and 1 point on a share nine times in ten, but another choice of orbitals often changes a share by 10 to 60% of itself, and typically moves a centre by 0.1 eV, or by 0.3 for an early metal's d and 0.7 for a metal's p."}, "notes": ["Our DFT code projects the states on free atoms' orbitals, made orthogonal by Löwdin's method, and our own script averages over energy, so counts and shares are approximate.", "A shell's centre is the mean energy of the middle 80% of its filled states, over all its element's atoms, and its marks are the means around their 10% and 90% points. Its count includes its share of the bonds, so a formally empty shell has one too.", "Energies are from the Fermi level, and states are counted down to −12 eV, or −17 for Se 4p. A shell may have gaps between its marks, so its centre is a mean and needn't be a level. Weight in a distant band can pull a mark far out, and the centre too.", "Densities of states are of both spins, and are converged to about 5%, except beside narrow peaks and in dips. Those at the Fermi level are averaged over about 0.1 eV, so beside a steep edge they take in its tail.", "The rest of the states lies in shells that aren't named, such as most elements' outer s, or in no orbital, as between the atoms. Most metals' empty p shells aren't projected on, so their neighbours' counts and shares take in part of that weight.", "These states are calculated without spin–orbit coupling, which would split Pt 5d and Se 4p."], "values": {"filled_shells": {"Co 3d": {"electrons_per_atom": 7.8, "centre_eV": -1.74, "lower_mark_eV": -4.1, "upper_mark_eV": -0.7}, "Pt 5d": {"electrons_per_atom": 8.8, "centre_eV": -3.2, "lower_mark_eV": -5.5, "upper_mark_eV": -1.0}, "Se 4p": {"electrons_per_atom": 4.3, "centre_eV": -4.2, "lower_mark_eV": -6.5, "upper_mark_eV": -1.2}}, "states_at_the_fermi_level_per_eV_per_atom": 0.43, "mean_states_per_eV_per_atom_in_ranges_from_the_fermi_level": {"−1.5 to 0 eV": 1.16, "−0.3 to 0 eV": 0.52, "0 to 0.3 eV": 0.43, "0 to 1.5 eV": 0.42}, "shares_at_the_fermi_level_percent": {"Se 4p": 41, "Co 3d": 34, "Pt 5d": 18, "the rest": 7}, "states_at_the_fermi_level_per_eV_per_atom_of_its_element": {"Co 3d": 0.51, "Pt 5d": 0.52, "Se 4p": 0.31}}, "structure": {"origin_choice": 2, "cell": {"a": 10.036}, "sites": [["Co", "16c", 0, 0, 0], ["Pt", "8b", 0.375, 0.375, 0.375], ["Se", "32e", 0.2359, 0.2359, 0.2359]], "relaxed_in": "r²SCAN", "starting_structure": "a guess, made by putting other elements into a known structure and scaling its cell"}, "ground_state": {"method": "r²SCAN", "program": "our DFT code", "energy_above_hull_meV_per_atom": 61, "magnetic_order": "none"}, "notes_on_the_results": {"notes": ["Within 1.5 eV of the Fermi level the density of states, per eV and atom and averaged over about 0.1 eV, is highest (3.22) at −1.25 eV. It stays above half of that from −1.38 to −1.12 eV. Within 1.5 eV of the Fermi level it is lowest (0.19) at +0.70 eV."]}, "run_times": {"this_property": ["Our DFT code, r²SCAN single point with density of states (14 atoms, 6×6×6 k-mesh, 12×12×12 k-mesh for the density of states): 26 s on 16 vCPUs (Intel Xeon)."]}}